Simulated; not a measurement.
{"formula": "MnRu5Al6", "space_group": "Immm", "property": "magnetic ground state among collinear orders", "method": {"name": "r²SCAN", "program": "dft", "known_error": "On metals of V to Ni other than oxides and halides in our tests, it told rightly whether a magnet has a net moment or is an antiferromagnet in 82 of 96, made strong magnets' net moments 14% too large on average, and gave moments to 13 of 22 that have no magnetic order. Its competing phases and elements may have used any of our builds. Put on one zero, their energies agreed within 0.13 meV per atom in nine of ten, but about one magnetic run in fifty ended in another state."}, "notes": ["The moments are spins alone, and a site's is that within a sphere whose radius is about 0.4 of its atom's shortest bond.", "A label such as Ru2 counts that element's sites, in the structure's order.", "Plain r²SCAN's moments in the antiferromagnetic metals that we tested were about right where the measured ones are large, but 1 to 2 μB too high where those are about 2 μB or less. Plain r²SCAN also gives moments, small or large, to many metals that have no magnetic order."], "caution": "Some of these results are doubtful; see the notes after them.", "values": {"magnetic_order": "antiferromagnetic", "kind_of_order_is_decided_in_this_method": true, "net_moment_μB_per_formula_unit": 0.0, "site_moments_μB": {"Mn": [3.58, -3.58], "Ru2": [0.05, -0.05]}, "list_of_orders": [{"order": "the ground state's order (spins opposed in all of the Mn–Mn pairs at 4.21 Å, all at 6.06 Å and half at 7.30 Å)", "energy_meV_per_magnetic_atom": -125}, {"order": "spins opposed in none of the Mn–Mn pairs at 4.21 Å, all at 6.06 Å and half at 7.30 Å", "energy_meV_per_magnetic_atom": -109}, {"order": "spins opposed in all of the Mn–Mn pairs at 4.21 Å, none at 6.06 Å and half at 7.30 Å", "energy_meV_per_magnetic_atom": -1.5}, {"order": "parallel spins", "energy_meV_per_magnetic_atom": 0}]}, "structure": {"cell": {"a": 4.214, "b": 6.061, "c": 12.595}, "sites": [["Mn", "2a", 0, 0, 0], ["Ru", "2d", 0.5, 0, 0.5], ["Ru", "4i", 0, 0, 0.3305], ["Ru", "4j", 0.5, 0, 0.152], ["Al", "4h", 0, 0.2261, 0.5], ["Al", "8l", 0, 0.262, 0.1731]], "relaxed_in": "r²SCAN", "starting_structure": "a guess, made by putting other elements into another crystal's structure, and relaxing or resizing it with learned potentials"}, "ground_state": {"method": "r²SCAN", "program": "dft", "energy_above_hull_meV_per_atom": 0}, "notes_on_the_results": {"notes": ["By their coarse meshes of k-points, the list's energies can be several meV off.", "Spins are opposed in all of the Mn–Mn pairs at 4.21 Å and in all at 6.06 Å. The spins form alternating (110) layers, 3.5 Å apart.", "This is the lowest state found from five collinear starts. The list's distances and energies, per Mn, are from rougher runs with fewer k-points, on the structure relaxed from parallel spins. With the two compared states relaxed and with the full k-points, this state lies 122 meV per Mn below parallel spins. The list leaves out further states, from +0.1 up."]}}